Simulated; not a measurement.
{"material": "amorphous Si₈₉Sc₁₁ oxide", "family": "silicate, aluminate and oxynitride glasses", "design": {"Al": 0, "Mg": 0, "Sr": 0, "La": 0, "Y": 0, "Sc": 11, "Ta": 0, "Ti": 0, "nitrogen": 0}, "nominal_atomic_percent": {"Si": 30.22, "Sc": 3.73, "O": 66.04}, "method": "One small cell of this glass, which a learned potential quenched from the melt. r²SCAN in the DFT code relaxed the atoms without spin, in a cell whose volume the potential had set, and HSE06 was run on the result. A gap lies between a cell's highest filled and lowest empty levels at Γ, so tail and defect states count. The formation energy is from the elements' crystals and O₂ and N₂ molecules, with no correction. The quench is many orders of magnitude faster than any real melt's, and the glass has no hydrogen or pores, so a deposited film may be denser or lighter. This composition may crystallise or unmix when it is really melted.", "check_against_measurements": "None of these values has been checked against measurements.", "atoms_in_the_cell": {"O": 53, "Sc": 2, "Si": 25}, "shows_crystalline_order": false, "formation_energy_ev_per_atom": -2.956, "r2scan_gap_ev": 4.984, "hse06_gap_ev": 6.249, "relaxation": {"converged": true, "steps": 10, "energy_change_ev": -0.078, "largest_force_left_ev_per_angstrom": 0.019}, "structure_from_the_learned_potential": {"cubic_cell_side_angstrom": 10.634, "positions_angstrom": {"O": [[1.824, 1.575, 4.785], [5.751, 3.274, 1.654], [8.242, 8.922, 4.467], [8.14, 2.627, 6.721], [0.445, 10.403, 6.165], [9.748, 1.694, 4.761], [0.876, 8.166, 8.346], [9.515, 7.934, 6.62], [4.221, 5.37, 1.569], [4.886, 7.853, 1.082], [1.038, 9.103, 0.317], [4.618, 7.576, 6.285], [9.005, 5.843, 3.009], [7.216, 4.141, 3.781], [7.804, 4.907, 8.632], [8.248, 0.316, 0.155], [4.714, 9.853, 7.572], [5.707, 4.74, 10.073], [5.488, 7.762, 8.928], [2.367, 10.134, 8.861], [7.756, 6.426, 5.237], [9.454, 10.497, 2.412], [10.576, 8.5, 3.366], [3.885, 1.516, 8.745], [4.359, 6.998, 3.676], [4.612, 9.913, 10.154], [6.558, 6.339, 2.258], [10.32, 1.82, 0.824], [3.036, 7.781, 9.836], [1.477, 2.524, 9.529], [5.524, 4.717, 7.356], [3.652, 5.268, 5.624], [0.219, 2.55, 6.684], [6.128, 1.855, 3.837], [9.398, 4.382, 5.231], [2.388, 0.77, 2.289], [2.074, 9.664, 3.961], [4.427, 2.889, 5.7], [8.399, 8.135, 1.861], [7.623, 0.367, 8.193], [9.894, 3.896, 9.827], [6.1, 1.079, 6.322], [6.422, 2.629, 8.604], [2.179, 7.328, 5.301], [9.196, 9.157, 9.031], [3.623, 3.37, 10.58], [4.159, 0.518, 4.533], [8.056, 2.168, 2.121], [6.947, 8.449, 6.79], [9.715, 6.496, 8.912], [8.479, 5.807, 0.443], [3.149, 3.822, 7.901], [9.913, 1.22, 9.017]], "Sc": [[0.841, 8.677, 5.233], [1.079, 9.892, 2.101]], "Si": [[4.816, 4.159, 0.665], [9.075, 8.994, 3.059], [4.155, 4.161, 6.656], [9.0, 5.252, 9.642], [0.49, 1.268, 5.639], [3.686, 6.825, 5.189], [7.064, 1.67, 7.454], [8.102, 6.525, 1.828], [9.461, 2.899, 5.865], [4.555, 8.272, 10.194], [6.788, 2.892, 2.827], [3.922, 10.558, 8.809], [4.97, 6.667, 2.204], [8.777, 0.074, 9.26], [10.571, 2.407, 9.925], [9.921, 7.938, 8.249], [8.066, 7.925, 5.776], [3.012, 2.813, 9.182], [8.323, 5.191, 4.334], [2.694, 0.539, 3.865], [6.344, 4.257, 8.669], [5.196, 1.606, 5.113], [8.972, 1.084, 1.391], [1.779, 8.793, 9.552], [5.432, 8.394, 7.392]]}}, "structure_relaxed_by_dft": {"cubic_cell_side_angstrom": 10.634, "positions_angstrom": {"O": [[1.819, 1.577, 4.729], [5.833, 3.325, 1.603], [8.264, 8.894, 4.467], [8.188, 2.653, 6.755], [0.445, 10.415, 6.125], [9.747, 1.724, 4.76], [0.861, 8.159, 8.325], [9.497, 7.916, 6.633], [4.22, 5.35, 1.557], [4.873, 7.821, 1.053], [1.036, 9.121, 0.288], [4.641, 7.542, 6.262], [9.006, 5.875, 3.034], [7.252, 4.138, 3.789], [7.801, 4.911, 8.638], [8.26, 0.308, 0.174], [4.673, 9.832, 7.547], [5.666, 4.761, 10.032], [5.476, 7.756, 8.906], [2.333, 10.133, 8.82], [7.738, 6.416, 5.261], [9.472, 10.486, 2.431], [10.598, 8.495, 3.372], [3.867, 1.505, 8.73], [4.344, 6.97, 3.653], [4.577, 9.896, 10.13], [6.554, 6.342, 2.271], [10.304, 1.833, 0.854], [3.022, 7.784, 9.804], [1.476, 2.528, 9.562], [5.527, 4.765, 7.329], [3.643, 5.234, 5.601], [0.253, 2.558, 6.661], [6.027, 1.927, 3.814], [9.42, 4.408, 5.248], [2.429, 0.714, 2.282], [2.084, 9.656, 3.971], [4.398, 2.847, 5.793], [8.41, 8.133, 1.866], [7.612, 0.395, 8.218], [9.884, 3.904, 9.843], [6.166, 1.078, 6.277], [6.392, 2.656, 8.558], [2.197, 7.314, 5.312], [9.191, 9.181, 9.019], [3.647, 3.305, 10.614], [4.153, 0.491, 4.577], [8.042, 2.122, 2.169], [6.945, 8.477, 6.791], [9.692, 6.52, 8.958], [8.451, 5.784, 0.469], [3.174, 3.849, 7.957], [9.909, 1.241, 9.039]], "Sc": [[0.873, 8.683, 5.237], [1.119, 9.878, 2.094]], "Si": [[4.831, 4.158, 0.649], [9.103, 8.975, 3.064], [4.149, 4.17, 6.679], [8.987, 5.255, 9.665], [0.501, 1.281, 5.608], [3.689, 6.797, 5.175], [7.083, 1.696, 7.44], [8.1, 6.531, 1.849], [9.494, 2.917, 5.864], [4.537, 8.258, 10.17], [6.791, 2.909, 2.829], [3.891, 10.544, 8.792], [4.961, 6.648, 2.188], [8.779, 0.094, 9.275], [10.568, 2.418, 9.957], [9.906, 7.947, 8.254], [8.06, 7.922, 5.779], [3.02, 2.808, 9.203], [8.338, 5.2, 4.35], [2.705, 0.521, 3.863], [6.33, 4.282, 8.641], [5.17, 1.606, 5.131], [8.974, 1.07, 1.417], [1.765, 8.791, 9.529], [5.421, 8.388, 7.376]]}}, "run_times": ["a learned potential's quench at 7 K/ps in LAMMPS, 4 melts to a run, 4 runs (398 to 400 atoms): 3,763 to 4,886 s each on 4 vCPUs (AMD EPYC).", "a learned potential's quench of 6 small cells in LAMMPS (80 atoms): 263 s on 4 vCPUs (AMD EPYC).", "r²SCAN relaxation, 6 runs (80 to 82 atoms): 25 to 117 s each on 16 vCPUs (AMD EPYC).", "r²SCAN single point, 6 runs (80 to 82 atoms): 6 to 13 s each on 16 vCPUs (AMD EPYC).", "HSE06 single point, 6 runs (80 to 82 atoms): 15 to 21 s each on 16 vCPUs (AMD EPYC)."]}